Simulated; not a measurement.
{"material": "Pnma Nb₂C(011) on I-42d CdGeAs₂(100)", "family": "metals on semiconductors and insulators", "design": {"substrate": "CdGeAs2", "film": "Nb2C", "fit": 1}, "method": "One abrupt interface between two stoichiometric slabs in vacuum, at 0 K, with the film strained to the substrate. Indices are on the axes of each space group's standard setting. Each crystal was relaxed beforehand in r²SCAN+rVV10 in VASP. The learned potential PET-MAD ranked its faces and endings, and with D3 chose the arrangement, and but for magnetic metals and some other magnets set the film's thinning and inner displacements and each slab's far face, which DFT holds as they are. r²SCAN+rVV10 in our DFT code (PAW, 480 eV, dipole correction) relaxed up to 6 Å on each side of the interface, and the same atoms of each slab alone, for up to three pairs of endings. The values are those of the pair with the highest work of separation less the cost of its two cuts, which is the potential's less what the bare slabs gain in DFT. Band edges are those of the unstrained bulk crystals in HSE06, plus any spin–orbit shift from r²SCAN in VASP, lined up by the atoms' potentials in each slab's middle, and followed to the interface along any field there.", "check_against_measurements": {"summary": "The barriers were compared with published measurements on 249 pairs, whatever face was measured and with a pair's two barriers related by its measured gap, and were 0.45 eV off for electrons and 0.53 for holes (root mean square), with the largest misses on wide gaps. Their differences between two substrates under one metal beat predicting none, though for electrons only narrowly without the gaps of over 5 eV, but those between two metals on one substrate didn't: they were 0.44 eV off against 0.38, though 70% of those measured at 0.2 eV or more had the right sign. The works were compared with those of 62 pairs, mostly from liquid drops on ceramics or glass and then raised by 28% (the median by which the solid metals' calculated surface energies exceed their liquids' measured surface tensions), and were 0.76 J/m² too high on average, most of all on nitrides, SiC and diamond, and their differences were worse than predicting none (1.04 against 0.54 J/m²). The dipole is unchecked. Where two metals' barriers were calculated to differ by 0.65 eV or more, the measured difference was typically a third of that, so a ranking of metals is the calculation's, and may not hold in real contacts. The 25 electron barriers that were calculated at 0.6 eV or less, with 1.5 eV or more for holes, were 0.5 eV too low on average. About a fifth of the library was added after this comparison: most of its magnets, ordered alloys and semimetals, every crystal of over 24 atoms, and those with Pr, Nd or a noble gas. Eleven electron barriers with those metals, seven of them Cr's, were then 0.77 eV off, or 0.43 without Cr on BN, which was 2.2 eV too low. Three more were stopped unfinished.", "properties": {"electron barrier": {"bar": "missed, with an error in a change of substrate of 0.63 eV, against a bar of 0.40 and 1.31 for predicting no change", "least_change_taken_as_resolved": "0.65 eV"}, "hole barrier": {"bar": "missed, with an error in a change of substrate of 0.80 eV, against a bar of 0.40 and 1.71 for predicting no change", "least_change_taken_as_resolved": "0.8 eV"}}, "failed": {"a barrier's change between two metals on one substrate": "an error of 0.44 eV, against a bar of 0.40 and 0.38 for predicting no change", "work of separation": "an error in a change of 1.04 J/m², against a bar of 0.45 and 0.54 for predicting no change"}}, "warnings": ["Nothing tests how far the two crystals would react in time, or whether this interface could be grown. Other faces, endings or oxygen contents can give very different values."], "caution": "Some of these results are doubtful; see the notes after them.", "substrate": {"formula": "CdGeAs2", "space_group": "I-42d", "lattice_lengths_A": [5.96, 5.96, 11.266], "face": "(100)", "cells_in_the_ending": 1, "outer_planes_before_relaxing": "CdGe, As₃ at 1.4 Å, As at 1.7 Å, Cd₂Ge₂ at 3.0 Å (the cut goes through a plane of Cd₂Ge₂, and leaves it partly filled, with CdGe)", "on_the_relaxed_bare_face": "each element's outermost atom lies at a depth of 0.0 Å for Ge, 1.3 Å for Cd and 1.5 Å for As", "hse06_gap_eV": 0.45, "r2scan_rvv10_gap_without_spin_orbit_coupling_eV": 0.15, "spin_orbit_coupling_included": true, "bare_ionisation_energy_eV": 4.57, "bare_electron_affinity_eV": 4.12}, "film": {"formula": "Nb2C", "space_group": "Pnma", "lattice_lengths_A": [10.951, 3.088, 4.964], "face": "(011)", "cells_in_the_ending": 1, "outer_planes_before_relaxing": "Nb₂, C₂ at 0.6 Å, Nb₄ at 1.3 Å, C₂ at 1.9 Å (the cut goes through a plane of Nb₄, and leaves it partly filled, with Nb₂)", "on_the_relaxed_bare_face": "each element's outermost atom lies at a depth of 0.0 Å for Nb and 0.3 Å for C", "note": "The lattice lengths are the unstrained crystal's, and the bare levels the strained film's.", "bare_work_function_eV": 3.96}, "fit": "1 cell of Nb₂C(011) on 1 of CdGeAs₂(100), with [01-1] along [010], in 67.1 Å² and 124 atoms; the film is strained by +2.9% and +1.9% in the plane and −2.1% along its normal", "values": {"electron_barrier_eV": 0.13, "hole_barrier_eV": 0.33, "work_of_separation_J_per_m2": 2.47, "shortest_distance_across_A": 2.5, "interface_dipole_eV": -0.29}, "standard_errors": {"electron_barrier_eV": 0.2, "hole_barrier_eV": 0.2, "interface_dipole_eV": 0.2}, "definitions": {"electron_barrier_eV": "The substrate's conduction edge less the Fermi level.", "hole_barrier_eV": "The Fermi level less the substrate's valence edge.", "work_of_separation_J_per_m2": "The energy to part the interface into two relaxed slabs, with the film still strained.", "shortest_distance_across_A": "The shortest distance between an atom of the substrate and one of the film.", "interface_dipole_eV": "How far joining raises the film's levels against the substrate's, from where a common vacuum level puts them.", "standard_errors": "Rough allowances for tied endings, a field in a slab, charge in r²SCAN's bands or a semimetal's gap on the k-mesh. They aren't statistical, and leave out the method's own error."}, "search": ["the learned potential PET-MAD, with D3's dispersion, relaxed 32 placings of 2 pairs of endings, and has a work of separation of 2.59 J/m² for this one", "CdGeAs₂ ends, before relaxing and in one cell of its face, in CdGe, As₃ at 1.4 Å, As at 1.7 Å, Cd₂Ge₂ at 3.0 Å (the cut goes through a plane of Cd₂Ge₂, and leaves it partly filled, with CdGe)", "Nb₂C ends, before relaxing and in one cell of its face, in Nb₂, C₂ at 0.6 Å, Nb₄ at 1.3 Å, C₂ at 1.9 Å (the cut goes through a plane of Nb₄, and leaves it partly filled, with Nb₂)"], "other_endings": ["in the same DFT with CdGeAs₂ ending in As₂, Cd₂Ge₂ at 1.5 Å, As₃ at 2.9 Å (the cut goes through a plane of As₄, and leaves it partly filled, with As₂), which ranks 0.09 J/m² behind: electron barrier 0.07 eV, hole barrier 0.39 eV, dipole −0.62 eV and work of separation 2.35 J/m², with a bare ionisation energy of 4.97 eV for CdGeAs₂ and Nb–As nearest across (its joined cell's furthest atom, of As, moved 1.46 Å; less sure, for charge in r²SCAN's own bands and a rearranged joined cell)"], "bonding": "shortest distance across 2.50 Å (Nb–As, the film's atom first); contacts within 1.17 times their covalent radii and 0.7 Å of both atoms' shortest: Nb–As 14.9 per nm² at 2.50–2.90 Å, Nb–Ge 4.5 per nm² at 2.67–3.24 Å, Nb–Cd 4.5 per nm² at 2.98–3.24 Å", "structure": {"cell_A": [[5.96, 0.0, 0.0], [0.0, 11.266, 0.0], [0.0, 0.0, 50.4]], "symbols": "Cd Ge As As As As Cd Cd Ge Ge As As As As Cd Cd Ge Ge As As As As Cd Cd Ge Ge As As As As Cd Cd Ge Ge As As As As Cd Cd Ge Ge As As As As Cd Cd Ge Ge As As As As Cd Cd Ge Ge As As As As Cd Ge Nb Nb C C Nb Nb Nb Nb C C Nb Nb Nb Nb C C Nb Nb Nb Nb C C Nb Nb Nb Nb C C Nb Nb Nb Nb C C Nb Nb Nb Nb C C Nb Nb Nb Nb C C Nb Nb Nb Nb C C Nb Nb Nb Nb C C Nb Nb", "substrate_atoms": 64, "positions_from_the_learned_potential_A": [[3.03, 8.52, 8.39], [2.38, 1.93, 7.05], [2.22, 3.55, 8.77], [3.95, 1.73, 8.93], [4.96, 6.93, 8.61], [1.2, 10.2, 8.94], [0.1, 2.87, 10.28], [3.17, 5.8, 10.23], [5.89, 8.48, 10.25], [2.9, 0.02, 10.38], [4.44, 9.88, 11.65], [1.32, 7.05, 11.74], [1.61, 1.42, 11.87], [4.48, 4.24, 11.93], [2.98, 8.45, 13.28], [5.96, 11.27, 13.28], [2.98, 2.82, 13.28], [5.96, 5.63, 13.28], [1.49, 4.22, 14.6], [4.3, 1.41, 14.77], [4.64, 7.04, 14.77], [1.49, 9.86, 14.94], [5.96, 2.82, 16.26], [2.98, 5.63, 16.26], [5.96, 8.45, 16.26], [2.98, 11.27, 16.26], [4.47, 9.86, 17.58], [1.32, 7.04, 17.75], [1.66, 1.41, 17.75], [4.47, 4.22, 17.92], [2.98, 8.45, 19.24], [5.96, 11.27, 19.24], [2.98, 2.82, 19.24], [5.96, 5.63, 19.24], [1.49, 4.22, 20.56], [4.3, 1.41, 20.73], [4.64, 7.04, 20.73], [1.49, 9.86, 20.9], [5.96, 2.82, 22.22], [2.98, 5.63, 22.22], [5.96, 8.45, 22.22], [2.98, 11.27, 22.22], [4.47, 9.86, 23.54], [1.32, 7.04, 23.71], [1.66, 1.41, 23.71], [4.47, 4.22, 23.88], [2.98, 8.45, 25.2], [5.96, 11.27, 25.2], [2.98, 2.82, 25.2], [5.96, 5.63, 25.2], [1.54, 4.3, 26.56], [4.19, 1.36, 26.63], [4.69, 7.07, 26.7], [1.5, 9.78, 26.85], [5.9, 2.83, 27.97], [3.07, 5.75, 28.26], [0.04, 8.42, 28.29], [2.88, 11.26, 28.2], [2.2, 9.23, 30.84], [1.3, 6.97, 29.96], [1.02, 0.92, 29.57], [3.99, 3.62, 29.66], [4.79, 10.24, 29.67], [4.93, 6.15, 30.58], [5.56, 7.34, 43.35], [2.58, 8.29, 43.35], [0.67, 9.26, 43.14], [3.65, 6.36, 43.14], [4.57, 4.58, 42.37], [1.59, 11.04, 42.37], [1.77, 5.55, 42.45], [4.75, 10.08, 42.45], [5.72, 0.77, 41.95], [2.74, 3.58, 41.95], [0.82, 2.7, 41.35], [3.8, 1.66, 41.35], [3.84, 7.33, 41.06], [0.85, 8.29, 41.06], [4.89, 9.27, 40.51], [1.91, 6.36, 40.51], [2.9, 4.47, 39.88], [5.88, 11.15, 39.88], [5.94, 5.51, 39.98], [2.96, 10.12, 39.98], [3.95, 0.77, 39.37], [0.97, 3.59, 39.37], [5.01, 2.71, 38.77], [2.04, 1.65, 38.77], [2.13, 7.28, 38.57], [5.11, 8.34, 38.57], [3.2, 9.23, 38.0], [0.22, 6.4, 38.0], [1.18, 4.45, 37.38], [4.16, 11.18, 37.38], [4.27, 5.54, 37.4], [1.28, 10.08, 37.41], [2.25, 0.76, 36.79], [5.23, 3.6, 36.78], [3.32, 2.7, 36.21], [0.34, 1.65, 36.2], [0.42, 7.28, 36.02], [3.4, 8.35, 36.01], [1.48, 9.21, 35.4], [4.47, 6.42, 35.41], [5.45, 4.48, 34.8], [2.46, 11.15, 34.81], [2.54, 5.52, 34.92], [5.54, 10.12, 34.88], [0.57, 0.73, 34.2], [3.53, 3.62, 34.26], [1.63, 2.67, 33.7], [4.62, 1.7, 33.69], [4.63, 7.29, 33.41], [1.63, 8.32, 33.39], [5.65, 9.19, 32.86], [2.72, 6.41, 32.91], [3.67, 4.49, 32.31], [0.7, 11.1, 32.15], [0.9, 5.46, 32.35], [3.87, 10.23, 32.46], [4.75, 0.82, 31.69], [1.79, 3.62, 31.72], [5.92, 2.73, 31.18], [2.94, 1.8, 31.15]], "relaxed_positions_A": [[3.03, 8.52, 8.39], [2.38, 1.93, 7.05], [2.22, 3.55, 8.77], [3.95, 1.73, 8.93], [4.96, 6.93, 8.61], [1.2, 10.2, 8.94], [0.1, 2.87, 10.28], [3.17, 5.8, 10.23], [5.89, 8.48, 10.25], [2.9, 0.02, 10.38], [4.44, 9.88, 11.65], [1.32, 7.05, 11.74], [1.61, 1.42, 11.87], [4.48, 4.24, 11.93], [2.98, 8.45, 13.28], [5.96, 11.27, 13.28], [2.98, 2.82, 13.28], [5.96, 5.63, 13.28], [1.49, 4.22, 14.6], [4.3, 1.41, 14.77], [4.64, 7.04, 14.77], [1.49, 9.86, 14.94], [5.96, 2.82, 16.26], [2.98, 5.63, 16.26], [5.96, 8.45, 16.26], [2.98, 11.27, 16.26], [4.47, 9.86, 17.58], [1.32, 7.04, 17.75], [1.66, 1.41, 17.75], [4.47, 4.22, 17.92], [2.98, 8.45, 19.24], [5.96, 11.27, 19.24], [2.98, 2.82, 19.24], [5.96, 5.63, 19.24], [1.49, 4.22, 20.56], [4.3, 1.41, 20.73], [4.64, 7.04, 20.73], [1.49, 9.86, 20.9], [5.96, 2.82, 22.22], [2.98, 5.63, 22.22], [5.96, 8.45, 22.22], [2.98, 11.27, 22.22], [4.47, 9.86, 23.54], [1.32, 7.04, 23.71], [1.66, 1.41, 23.71], [4.47, 4.22, 23.88], [2.98, 8.45, 25.2], [5.96, 11.27, 25.2], [2.98, 2.82, 25.2], [5.96, 5.63, 25.2], [1.57, 4.32, 26.54], [4.19, 1.38, 26.65], [4.71, 7.08, 26.71], [1.5, 9.79, 26.85], [5.93, 2.84, 27.93], [3.07, 5.77, 28.27], [0.05, 8.43, 28.3], [2.88, 11.29, 28.21], [2.25, 9.3, 30.83], [1.29, 6.95, 29.94], [0.97, 0.92, 29.59], [3.94, 3.53, 29.59], [4.81, 10.28, 29.69], [5.02, 5.92, 30.5], [5.59, 7.34, 43.37], [2.61, 8.29, 43.36], [0.7, 9.26, 43.16], [3.68, 6.36, 43.15], [4.59, 4.58, 42.39], [1.61, 11.04, 42.39], [1.8, 5.54, 42.46], [4.78, 10.07, 42.46], [5.74, 0.77, 41.97], [2.76, 3.58, 41.97], [0.85, 2.69, 41.37], [3.82, 1.66, 41.37], [3.86, 7.33, 41.07], [0.88, 8.29, 41.07], [4.92, 9.27, 40.52], [1.94, 6.36, 40.52], [2.93, 4.47, 39.9], [5.91, 11.15, 39.89], [5.97, 5.51, 40.0], [2.99, 10.11, 40.0], [3.98, 0.77, 39.38], [1.0, 3.58, 39.39], [5.04, 2.71, 38.78], [2.06, 1.65, 38.79], [2.16, 7.28, 38.59], [5.13, 8.33, 38.59], [3.22, 9.23, 38.01], [0.24, 6.39, 38.01], [1.21, 4.44, 37.39], [4.18, 11.17, 37.39], [4.29, 5.54, 37.42], [1.3, 10.08, 37.42], [2.27, 0.76, 36.8], [5.25, 3.6, 36.8], [3.33, 2.72, 36.23], [0.35, 1.64, 36.22], [0.45, 7.27, 36.02], [3.43, 8.37, 36.0], [1.51, 9.21, 35.41], [4.49, 6.41, 35.42], [5.48, 4.48, 34.83], [2.47, 11.14, 34.84], [2.55, 5.53, 34.93], [5.56, 10.1, 34.9], [0.58, 0.72, 34.23], [3.55, 3.63, 34.27], [1.64, 2.67, 33.72], [4.63, 1.68, 33.73], [4.66, 7.28, 33.41], [1.66, 8.3, 33.4], [5.69, 9.19, 32.85], [2.74, 6.39, 32.92], [3.67, 4.5, 32.32], [0.69, 11.09, 32.19], [0.89, 5.46, 32.38], [3.87, 10.21, 32.51], [4.73, 0.81, 31.75], [1.78, 3.62, 31.76], [5.9, 2.74, 31.16], [2.95, 1.76, 31.17]], "largest_force_eV_per_A": 0.062}, "notes_on_the_results": {"known_limit": "Against measurements of liquid metals on crystals with a gap, this method's works of separation did worse than predicting no change. They are those of ideal, clean faces, and can be many times the measured ones, above all on diamond, SiC and nitrides. Our DFT code often warns that a k-mesh, which is shifted off Γ, lacks the crystal's symmetry. For 107 bulk crystals with that warning, the HSE06 gaps were within 0.1 eV of VASP's. Its effect on the slabs is untested. ", "warnings": ["CdGeAs₂'s bare levels, and so the dipole, are those of its partly filled plane, and may be far from a real surface's. So may the line-up, where the crystals hardly bond.", "The Fermi level has reached r²SCAN's own conduction band, whose carriers hold it back, so the barriers are less sure. The edges are read just behind the relaxed atoms.", "The joined cell has rearranged, moving an atom of As in CdGeAs₂ by 2.6 Å, and another search could end elsewhere.", "The crystals have begun to react or mix, and the values include that. These atoms have lost at least half of their shortest bonds to their own crystal, and are bonded to the other: 1 As of CdGeAs₂ (from Ge to Nb).", "Alone, the slab of CdGeAs₂ has rearranged, moving an atom of Ge by 1.3 Å. Its bare levels are that slab's, and the work is measured against it."]}, "run_times": ["structure search with the learned potential PET-MAD and D3 (124 atoms): 247 s on 16 vCPUs (Intel Xeon).", "r²SCAN+rVV10 potentials and edges of a bulk crystal in our DFT code (8 atoms): 8 s on 16 vCPUs (AMD EPYC).", "HSE06 band edges of a bulk crystal in our DFT code (8 atoms): 21 s on 16 vCPUs (AMD EPYC).", "r²SCAN+rVV10 relaxation of a slab in our DFT code, 5 runs (60 to 124 atoms): 66 to 663 s each on 16 vCPUs (AMD EPYC).", "r²SCAN+rVV10 single point of a slab in our DFT code, 2 runs (124 atoms): 203 to 240 s each on 60 vCPUs (AMD EPYC, Intel Xeon).", "r²SCAN+rVV10 single point of a slab in our DFT code, 3 runs (60 to 64 atoms): 57 to 213 s each on 16 vCPUs (AMD EPYC)."]}